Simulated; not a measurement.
{"material": "F-43m InSb(110) on I-42d ZnGeP₂(110)", "family": "junctions of semiconductors and insulators", "design": {"substrate": "ZnGeP2", "film": "InSb", "fit": 1}, "method": "One abrupt interface between two stoichiometric slabs in vacuum, at 0 K, with the film strained to the substrate. Indices are on the axes of each space group's standard setting. Each crystal was relaxed beforehand in r²SCAN+rVV10 in VASP. The learned potential PET-MAD ranked its faces and endings, and with D3 chose the arrangement, and but for magnetic metals and some other magnets set the film's thinning and inner displacements and each slab's far face, which DFT holds as they are. r²SCAN+rVV10 in our DFT code (PAW, 480 eV, dipole correction) relaxed up to 6 Å on each side of the interface, and the same atoms of each slab alone, for up to three pairs of endings. The values are those of the pair with the highest work of separation less the cost of its two cuts, which is the potential's less what the bare slabs gain in DFT. Band edges are those of the unstrained bulk crystals in HSE06, plus any spin–orbit shift from r²SCAN in VASP, lined up by the atoms' potentials in each slab's middle, and followed to the interface along any field there.", "check_against_measurements": {"summary": "The valence offsets were compared with published measurements on 103 pairs, whatever face was measured, and the conduction offsets on 40, many of them derived from measured gaps. They were 0.91 and 0.93 eV off (root mean square). Half of the valence offsets were within 0.38 eV, but 19 missed by over 1 eV, and the worst by 3.9 eV. Sorted afterwards, those with a face that is said to be made neutral by a partly filled plane, or with a warning of a field, did no better than predicting no change, and those with a gap of over 6 eV were about 1.2 eV off. The work and the dipole are unchecked. About a fifth of the library was added after this comparison: most of its magnets, ordered alloys and semimetals, every crystal of over 24 atoms, and those with Pr, Nd or a noble gas.", "properties": {"valence offset": {"bar": "missed, with a mean error in a change of 0.92 eV, against a bar of 0.35 and 1.76 for predicting no change", "least_change_taken_as_resolved": "0.95 eV"}, "conduction offset": {"bar": "missed, with a mean error in a change of 0.70 eV, against a bar of 0.35 and 1.42 for predicting no change", "least_change_taken_as_resolved": "0.95 eV"}}}, "known_limit": "Our DFT code often warns that a k-mesh, which is shifted off Γ, lacks the crystal's symmetry. For 107 bulk crystals with that warning, the HSE06 gaps were within 0.1 eV of VASP's. Its effect on the slabs is untested.", "warnings": ["Nothing tests how far the two crystals would react in time, or whether this interface could be grown. Other faces, endings or oxygen contents can give very different values."], "caution": "Some of these results are doubtful; see the notes after them.", "substrate": {"formula": "ZnGeP2", "space_group": "I-42d", "lattice_lengths_A": [5.432, 5.432, 10.681], "face": "(110)", "cells_in_the_ending": 1, "outer_planes_before_relaxing": "ZnGeP₂, ZnGeP₂ at 1.9 Å", "on_the_relaxed_bare_face": "each element's outermost atom lies at a depth of 0.0 Å for P, 0.7 Å for Zn and 0.8 Å for Ge", "hse06_gap_eV": 1.87, "r2scan_rvv10_gap_without_spin_orbit_coupling_eV": 1.39, "spin_orbit_coupling_included": true, "bare_ionisation_energy_eV": 5.7, "bare_electron_affinity_eV": 3.83}, "film": {"formula": "InSb", "space_group": "F-43m", "lattice_lengths_A": [6.528, 6.528, 6.528], "face": "(110)", "cells_in_the_ending": 1, "outer_planes_before_relaxing": "InSb, InSb at 2.3 Å", "on_the_relaxed_bare_face": "each element's outermost atom lies at a depth of 0.0 Å for Sb and 0.8 Å for In", "note": "The lattice lengths are the unstrained crystal's, and the bare levels the strained film's.", "hse06_gap_eV": 0.09, "r2scan_rvv10_gap_without_spin_orbit_coupling_eV": 0.09, "spin_orbit_coupling_included": true, "bare_ionisation_energy_eV": 4.63, "bare_electron_affinity_eV": 4.54}, "fit": "4 cells of InSb(110) on 3 of ZnGeP₂(110), with [001] along [1-11], in 123.1 Å² and 224 atoms; the film is strained by +1.9% and +0.2% in the plane and −0.7% along its normal", "values": {"valence_offset_eV": 0.46, "conduction_offset_eV": -1.32, "work_of_separation_J_per_m2": 0.77, "shortest_distance_across_A": 2.49, "interface_dipole_eV": -0.61, "alignment": "straddling (type I), with the lower conduction edge in InSb and the higher valence edge in InSb"}, "standard_errors": {}, "definitions": {"valence_offset_eV": "The film's valence edge less the substrate's.", "conduction_offset_eV": "The film's conduction edge less the substrate's.", "work_of_separation_J_per_m2": "The energy to part the interface into two relaxed slabs, with the film still strained.", "shortest_distance_across_A": "The shortest distance between an atom of the substrate and one of the film.", "interface_dipole_eV": "How far joining raises the film's levels against the substrate's, from where a common vacuum level puts them."}, "search": ["the learned potential PET-MAD, with D3's dispersion, relaxed 32 placings, and has a work of separation of 0.79 J/m² for this one", "ZnGeP₂ ends, before relaxing and in one cell of its face, in ZnGeP₂, ZnGeP₂ at 1.9 Å", "InSb ends, before relaxing and in one cell of its face, in InSb, InSb at 2.3 Å"], "other_endings": [], "bonding": "shortest distance across 2.49 Å (In–P, the film's atom first); contacts within 1.17 times their covalent radii and 0.7 Å of both atoms' shortest: In–P 2.4 per nm² at 2.49–2.85 Å, Sb–P 1.6 per nm² at 2.60–2.61 Å, Sb–Zn 0.8 per nm² at 2.60 Å, In–Zn 0.8 per nm² at 2.61 Å, Sb–Ge 1.6 per nm² at 2.62–2.96 Å, In–Ge 0.8 per nm² at 2.70 Å", "structure": {"cell_A": [[6.579, 0.0, 0.0], [0.3, 18.71, 0.0], [0.0, 0.0, 57.6]], "symbols": "P Zn Ge P P Zn Ge P P Zn Ge P P Zn Ge P P Zn Ge P P Zn Ge P P Zn Ge P P Zn Ge P P Zn Ge P P Zn Ge P P Zn Ge P P Zn Ge P P Zn Ge P P Zn Ge P P Zn Ge P P Zn Ge P P Zn Ge P P Zn Ge P P Zn Ge P P Zn Ge P P Zn Ge P P Zn Ge P P Zn Ge P P Zn Ge P P Zn Ge P P Zn Ge P P Zn Ge P P Zn Ge P P Zn Ge P P Zn Ge P P Zn Ge P P Zn Ge P P Zn Ge P P Zn Ge P P Zn Ge P P Zn Ge P In Sb In Sb In Sb In Sb In Sb In Sb In Sb In Sb In Sb In Sb In Sb In Sb In Sb In Sb In Sb In Sb In Sb In Sb In Sb In Sb In Sb In Sb In Sb In Sb In Sb In Sb In Sb In Sb In Sb In Sb In Sb In Sb In Sb In Sb In Sb In Sb In Sb In Sb In Sb In Sb", "substrate_atoms": 144, "positions_from_the_learned_potential_A": [[3.18, 2.4, 6.58], [5.2, 3.27, 7.29], [3.02, 0.32, 7.31], [5.47, 5.59, 6.82], [2.27, 5.44, 8.81], [2.29, 3.08, 8.72], [6.55, 0.01, 8.81], [0.05, 2.34, 8.87], [5.54, 5.46, 10.74], [3.57, 18.71, 10.77], [5.53, 3.13, 10.77], [3.33, 2.36, 10.75], [0.05, 2.35, 12.66], [0.0, 0.0, 12.68], [2.24, 3.12, 12.68], [2.27, 5.44, 12.7], [3.32, 2.33, 14.58], [5.53, 3.12, 14.6], [3.29, 0.0, 14.6], [5.58, 5.47, 14.62], [2.29, 5.47, 16.5], [2.24, 3.12, 16.52], [0.0, 0.0, 16.52], [6.61, 2.33, 16.54], [5.56, 5.44, 18.42], [3.29, 0.0, 18.44], [5.53, 3.12, 18.44], [3.34, 2.35, 18.46], [0.05, 2.35, 20.35], [0.0, 0.0, 20.36], [2.24, 3.12, 20.36], [2.27, 5.44, 20.38], [3.32, 2.33, 22.27], [5.53, 3.12, 22.28], [3.29, 0.0, 22.28], [5.58, 5.47, 22.3], [2.29, 5.45, 24.17], [2.22, 3.1, 24.22], [0.0, 0.02, 24.18], [6.57, 2.33, 24.24], [5.58, 5.42, 26.02], [1.19, 6.27, 26.06], [5.43, 3.12, 26.12], [3.21, 2.39, 26.24], [6.39, 2.47, 28.15], [6.41, 0.18, 27.7], [2.01, 3.25, 28.16], [2.17, 5.63, 28.06], [1.09, 8.64, 6.58], [3.11, 9.51, 7.29], [0.93, 6.55, 7.31], [3.38, 11.82, 6.82], [6.75, 11.68, 8.81], [0.19, 9.32, 8.72], [4.45, 6.24, 8.81], [4.53, 8.58, 8.87], [3.45, 11.7, 10.74], [1.18, 6.23, 10.77], [3.44, 9.37, 10.77], [1.24, 8.59, 10.75], [4.53, 8.59, 12.66], [4.49, 6.24, 12.68], [0.15, 9.36, 12.68], [6.76, 11.68, 12.7], [1.22, 8.56, 14.58], [3.44, 9.36, 14.6], [1.2, 6.24, 14.6], [3.49, 11.71, 14.62], [0.2, 11.71, 16.5], [0.15, 9.36, 16.52], [4.49, 6.24, 16.52], [4.51, 8.56, 16.54], [3.47, 11.68, 18.42], [1.2, 6.24, 18.44], [3.44, 9.36, 18.44], [1.24, 8.59, 18.46], [4.53, 8.59, 20.35], [4.49, 6.24, 20.36], [0.15, 9.36, 20.36], [6.76, 11.68, 20.38], [1.22, 8.56, 22.27], [3.44, 9.36, 22.28], [1.2, 6.24, 22.28], [3.49, 11.71, 22.3], [0.19, 11.69, 24.19], [0.15, 9.37, 24.17], [4.47, 6.25, 24.17], [4.52, 8.58, 24.21], [3.43, 11.72, 26.18], [5.75, 12.32, 26.23], [3.45, 9.37, 26.13], [1.28, 8.6, 26.08], [4.67, 8.43, 27.92], [4.44, 6.12, 27.89], [0.23, 9.35, 28.01], [6.47, 11.6, 28.34], [5.58, 14.87, 6.58], [1.01, 15.74, 7.29], [5.41, 12.79, 7.31], [1.28, 18.06, 6.82], [4.66, 17.92, 8.81], [4.68, 15.55, 8.72], [2.36, 12.48, 8.81], [2.44, 14.81, 8.87], [1.35, 17.93, 10.74], [5.67, 12.47, 10.77], [1.35, 15.6, 10.77], [5.72, 14.83, 10.75], [2.44, 14.83, 12.66], [2.39, 12.47, 12.68], [4.64, 15.59, 12.68], [4.66, 17.92, 12.7], [5.71, 14.8, 14.58], [1.35, 15.59, 14.6], [5.68, 12.47, 14.6], [1.39, 17.94, 14.62], [4.68, 17.94, 16.5], [4.64, 15.59, 16.52], [2.39, 12.47, 16.52], [2.42, 14.8, 16.54], [1.37, 17.92, 18.42], [5.68, 12.47, 18.44], [1.35, 15.59, 18.44], [5.73, 14.83, 18.46], [2.44, 14.83, 20.35], [2.39, 12.47, 20.36], [4.64, 15.59, 20.36], [4.66, 17.92, 20.38], [5.71, 14.8, 22.27], [1.35, 15.59, 22.28], [5.68, 12.47, 22.28], [1.39, 17.94, 22.3], [4.69, 17.95, 24.2], [4.63, 15.59, 24.2], [2.39, 12.46, 24.22], [2.42, 14.8, 24.24], [1.46, 17.96, 26.06], [3.37, 0.02, 26.18], [1.29, 15.64, 26.11], [5.75, 14.7, 26.06], [2.42, 14.87, 28.0], [2.02, 12.44, 27.96], [4.77, 15.4, 28.02], [4.78, 17.74, 28.01], [0.51, 16.16, 50.21], [5.78, 18.52, 51.02], [4.35, 18.5, 48.54], [2.69, 16.17, 48.46], [0.98, 16.16, 46.2], [5.97, 18.52, 46.2], [4.3, 18.5, 43.9], [2.64, 16.18, 43.9], [0.98, 16.16, 41.61], [5.97, 18.52, 41.61], [4.3, 18.5, 39.32], [2.64, 16.18, 39.32], [0.98, 16.16, 37.03], [5.97, 18.52, 37.03], [4.3, 18.5, 34.73], [2.64, 16.18, 34.73], [0.73, 16.25, 32.64], [5.84, 18.6, 32.33], [3.84, 18.35, 30.23], [2.45, 15.89, 30.43], [0.43, 11.48, 50.21], [5.7, 13.84, 51.02], [4.28, 13.82, 48.54], [2.62, 11.5, 48.46], [0.9, 11.49, 46.2], [5.89, 13.84, 46.2], [4.23, 13.82, 43.9], [2.57, 11.5, 43.9], [0.9, 11.49, 41.61], [5.89, 13.84, 41.61], [4.23, 13.82, 39.32], [2.57, 11.5, 39.32], [0.9, 11.49, 37.03], [5.89, 13.84, 37.03], [4.23, 13.82, 34.73], [2.57, 11.5, 34.73], [1.05, 11.44, 32.34], [6.08, 13.77, 32.67], [4.68, 13.96, 30.33], [2.94, 11.71, 30.29], [0.36, 6.81, 50.21], [5.63, 9.16, 51.02], [4.2, 9.14, 48.54], [2.54, 6.82, 48.46], [0.83, 6.81, 46.2], [5.82, 9.16, 46.2], [4.15, 9.15, 43.9], [2.49, 6.82, 43.9], [0.83, 6.81, 41.61], [5.82, 9.16, 41.61], [4.15, 9.15, 39.32], [2.49, 6.82, 39.32], [0.83, 6.81, 37.03], [5.82, 9.16, 37.03], [4.15, 9.15, 34.73], [2.49, 6.82, 34.73], [0.68, 6.83, 32.56], [5.73, 9.2, 32.36], [3.79, 9.07, 30.22], [1.41, 7.41, 29.79], [0.28, 2.13, 50.21], [5.55, 4.49, 51.02], [4.13, 4.46, 48.54], [2.47, 2.14, 48.46], [0.75, 2.13, 46.2], [5.74, 4.48, 46.2], [4.08, 4.47, 43.9], [2.42, 2.15, 43.9], [0.75, 2.13, 41.61], [5.74, 4.48, 41.61], [4.08, 4.47, 39.32], [2.42, 2.15, 39.32], [0.75, 2.13, 37.03], [5.74, 4.48, 37.03], [4.08, 4.47, 34.73], [2.42, 2.15, 34.73], [0.83, 2.12, 32.4], [5.84, 4.44, 32.52], [5.1, 4.42, 29.79], [2.94, 2.39, 30.44]], "relaxed_positions_A": [[3.18, 2.4, 6.58], [5.2, 3.27, 7.29], [3.02, 0.32, 7.31], [5.47, 5.59, 6.82], [2.27, 5.44, 8.81], [2.29, 3.08, 8.72], [6.55, 0.01, 8.81], [0.05, 2.34, 8.87], [5.54, 5.46, 10.74], [3.57, 18.71, 10.77], [5.53, 3.13, 10.77], [3.33, 2.36, 10.75], [0.05, 2.35, 12.66], [0.0, 0.0, 12.68], [2.24, 3.12, 12.68], [2.27, 5.44, 12.7], [3.32, 2.33, 14.58], [5.53, 3.12, 14.6], [3.29, 0.0, 14.6], [5.58, 5.47, 14.62], [2.29, 5.47, 16.5], [2.24, 3.12, 16.52], [0.0, 0.0, 16.52], [6.61, 2.33, 16.54], [5.56, 5.44, 18.42], [3.29, 0.0, 18.44], [5.53, 3.12, 18.44], [3.34, 2.35, 18.46], [0.05, 2.35, 20.35], [0.0, 0.0, 20.36], [2.24, 3.12, 20.36], [2.27, 5.44, 20.38], [3.32, 2.33, 22.27], [5.53, 3.12, 22.28], [3.29, 0.0, 22.28], [5.58, 5.47, 22.3], [2.29, 5.45, 24.17], [2.21, 3.09, 24.22], [0.0, 0.02, 24.18], [6.56, 2.33, 24.25], [5.57, 5.43, 26.02], [1.18, 6.28, 26.05], [5.42, 3.12, 26.13], [3.21, 2.39, 26.25], [6.4, 2.48, 28.16], [6.42, 0.18, 27.7], [2.02, 3.26, 28.15], [2.17, 5.63, 28.04], [1.09, 8.64, 6.58], [3.11, 9.51, 7.29], [0.93, 6.55, 7.31], [3.38, 11.82, 6.82], [6.75, 11.68, 8.81], [0.19, 9.32, 8.72], [4.45, 6.24, 8.81], [4.53, 8.58, 8.87], [3.45, 11.7, 10.74], [1.18, 6.23, 10.77], [3.44, 9.37, 10.77], [1.24, 8.59, 10.75], [4.53, 8.59, 12.66], [4.49, 6.24, 12.68], [0.15, 9.36, 12.68], [6.76, 11.68, 12.7], [1.22, 8.56, 14.58], [3.44, 9.36, 14.6], [1.2, 6.24, 14.6], [3.49, 11.71, 14.62], [0.2, 11.71, 16.5], [0.15, 9.36, 16.52], [4.49, 6.24, 16.52], [4.51, 8.56, 16.54], [3.47, 11.68, 18.42], [1.2, 6.24, 18.44], [3.44, 9.36, 18.44], [1.24, 8.59, 18.46], [4.53, 8.59, 20.35], [4.49, 6.24, 20.36], [0.15, 9.36, 20.36], [6.76, 11.68, 20.38], [1.22, 8.56, 22.27], [3.44, 9.36, 22.28], [1.2, 6.24, 22.28], [3.49, 11.71, 22.3], [0.18, 11.69, 24.18], [0.15, 9.37, 24.17], [4.46, 6.25, 24.17], [4.52, 8.58, 24.22], [3.41, 11.73, 26.18], [5.72, 12.32, 26.2], [3.45, 9.38, 26.14], [1.27, 8.61, 26.09], [4.68, 8.44, 27.94], [4.44, 6.12, 27.91], [0.21, 9.4, 27.99], [6.43, 11.63, 28.33], [5.58, 14.87, 6.58], [1.01, 15.74, 7.29], [5.41, 12.79, 7.31], [1.28, 18.06, 6.82], [4.66, 17.92, 8.81], [4.68, 15.55, 8.72], [2.36, 12.48, 8.81], [2.44, 14.81, 8.87], [1.35, 17.93, 10.74], [5.67, 12.47, 10.77], [1.35, 15.6, 10.77], [5.72, 14.83, 10.75], [2.44, 14.83, 12.66], [2.39, 12.47, 12.68], [4.64, 15.59, 12.68], [4.66, 17.92, 12.7], [5.71, 14.8, 14.58], [1.35, 15.59, 14.6], [5.68, 12.47, 14.6], [1.39, 17.94, 14.62], [4.68, 17.94, 16.5], [4.64, 15.59, 16.52], [2.39, 12.47, 16.52], [2.42, 14.8, 16.54], [1.37, 17.92, 18.42], [5.68, 12.47, 18.44], [1.35, 15.59, 18.44], [5.73, 14.83, 18.46], [2.44, 14.83, 20.35], [2.39, 12.47, 20.36], [4.64, 15.59, 20.36], [4.66, 17.92, 20.38], [5.71, 14.8, 22.27], [1.35, 15.59, 22.28], [5.68, 12.47, 22.28], [1.39, 17.94, 22.3], [4.69, 17.95, 24.2], [4.63, 15.59, 24.2], [2.38, 12.46, 24.22], [2.42, 14.8, 24.25], [1.45, 17.95, 26.06], [3.37, 0.01, 26.2], [1.3, 15.62, 26.13], [5.76, 14.7, 26.06], [2.43, 14.86, 28.05], [2.02, 12.42, 28.0], [4.77, 15.39, 28.02], [4.8, 17.73, 28.03], [0.54, 16.15, 50.22], [5.81, 18.51, 51.03], [4.38, 18.49, 48.56], [2.72, 16.17, 48.47], [1.01, 16.15, 46.21], [6.0, 18.51, 46.21], [4.34, 18.49, 43.91], [2.68, 16.17, 43.92], [1.01, 16.15, 41.62], [6.0, 18.51, 41.62], [4.34, 18.49, 39.33], [2.68, 16.17, 39.33], [1.01, 16.15, 37.04], [6.0, 18.51, 37.04], [4.34, 18.49, 34.74], [2.68, 16.17, 34.74], [0.76, 16.25, 32.66], [5.87, 18.59, 32.34], [3.86, 18.36, 30.26], [2.49, 15.86, 30.45], [0.46, 11.47, 50.22], [5.74, 13.83, 51.03], [4.31, 13.81, 48.56], [2.65, 11.49, 48.47], [0.93, 11.48, 46.21], [5.93, 13.83, 46.21], [4.26, 13.82, 43.91], [2.6, 11.49, 43.92], [0.93, 11.48, 41.62], [5.93, 13.83, 41.62], [4.26, 13.82, 39.33], [2.6, 11.49, 39.33], [0.93, 11.48, 37.04], [5.93, 13.83, 37.04], [4.26, 13.82, 34.74], [2.6, 11.49, 34.74], [1.07, 11.43, 32.34], [6.11, 13.78, 32.68], [4.77, 13.91, 30.29], [2.99, 11.72, 30.31], [0.39, 6.8, 50.22], [5.66, 9.15, 51.03], [4.24, 9.13, 48.56], [2.57, 6.81, 48.47], [0.86, 6.8, 46.21], [5.85, 9.15, 46.21], [4.19, 9.14, 43.91], [2.53, 6.81, 43.92], [0.86, 6.8, 41.62], [5.85, 9.15, 41.62], [4.19, 9.14, 39.33], [2.53, 6.81, 39.33], [0.86, 6.8, 37.04], [5.85, 9.15, 37.04], [4.19, 9.14, 34.74], [2.53, 6.81, 34.74], [0.71, 6.82, 32.57], [5.76, 9.19, 32.37], [3.79, 9.08, 30.24], [1.43, 7.4, 29.79], [0.31, 2.12, 50.22], [5.59, 4.48, 51.03], [4.16, 4.46, 48.56], [2.5, 2.13, 48.47], [0.78, 2.12, 46.21], [5.78, 4.47, 46.21], [4.11, 4.46, 43.91], [2.45, 2.14, 43.92], [0.78, 2.12, 41.62], [5.78, 4.47, 41.62], [4.11, 4.46, 39.33], [2.45, 2.14, 39.33], [0.78, 2.12, 37.04], [5.78, 4.47, 37.04], [4.11, 4.46, 34.74], [2.45, 2.14, 34.74], [0.85, 2.13, 32.41], [5.86, 4.43, 32.53], [5.13, 4.45, 29.79], [2.95, 2.4, 30.45]], "largest_force_eV_per_A": 0.06}, "notes_on_the_results": {"warnings": ["r²SCAN inverts InSb's bands, at least with spin–orbit coupling, so its shifts are those of its p and s levels at Γ, which were told apart once beforehand. Its edges are less sure for that.", "The joined cell has rearranged, moving an atom of Sb in InSb by 1.3 Å, and another search could end elsewhere."]}, "run_times": ["structure search with the learned potential PET-MAD and D3 (224 atoms): 285 s on 16 vCPUs (Intel Xeon).", "r²SCAN+rVV10 potentials and edges of a bulk crystal in our DFT code, 2 runs (2 to 8 atoms): 5 s each on 16 vCPUs (AMD EPYC).", "HSE06 band edges of a bulk crystal in our DFT code, 2 runs (2 to 8 atoms): 6 to 21 s each on 16 vCPUs (AMD EPYC).", "r²SCAN+rVV10 relaxation of a slab in our DFT code (224 atoms): 421 s on 60 vCPUs (Intel Xeon).", "r²SCAN+rVV10 single point of a slab in our DFT code (224 atoms): 226 s on 60 vCPUs (Intel Xeon).", "r²SCAN+rVV10 relaxation of a slab in our DFT code, 2 runs (80 to 144 atoms): 109 to 362 s each on 16 vCPUs (AMD EPYC, Intel Xeon).", "r²SCAN+rVV10 single point of a slab in our DFT code, 2 runs (80 to 144 atoms): 92 to 175 s each on 16 vCPUs (AMD EPYC)."]}